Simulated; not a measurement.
{"formula": "Au3O4", "space_group": "P2_1/c", "property": "orbital make-up of the electronic states", "method": {"name": "r²SCAN, with Löwdin's projections of the states", "program": "our DFT code", "known_error": "In our tests on 61 crystals, our DFT code and VASP agreed within 0.05 eV on a centre and 1 point on a share nine times in ten, but another choice of orbitals often changes a share by 10 to 60% of itself, and typically moves a centre by 0.1 eV, or by 0.3 for an early metal's d and 0.7 for a metal's p."}, "notes": ["Our DFT code projects the states on free atoms' orbitals, made orthogonal by Löwdin's method, and our own script averages over energy, so counts and shares are approximate.", "A shell's centre is the mean energy of the middle 80% of its filled states, over all its element's atoms, and its marks are the means around their 10% and 90% points. Its count includes its share of the bonds, so a formally empty shell has one too.", "What a shell has below the lowest energy that is counted, as in the 2s bands of N, O and F, is left out, so its count can be short.", "Energies are from the Fermi level, and states are counted down to −12 eV. A shell may have gaps between its marks, so its centre is a mean and needn't be a level. Weight in a distant band can pull a mark far out, and the centre too.", "Densities of states are of both spins, and are converged to about 5%, except beside narrow peaks and in dips. Those at the Fermi level are averaged over about 0.1 eV, so beside a steep edge they take in its tail.", "The rest of the states lies in shells that aren't named, such as most elements' outer s, or in no orbital, as between the atoms. Most metals' empty p shells aren't projected on, so their neighbours' counts and shares take in part of that weight.", "These states are calculated without spin–orbit coupling, which would split Au 5d.", "The remaining notes are on the crystal's structure and ground state.", "Without a U, r²SCAN can turn an insulating oxide or halide with moments into a metal.", "r²SCAN can give a metal moments that are too large, or that the real one lacks, and can choose the wrong order."], "caution": "The crystal's structure or ground state is in some doubt; see the notes after the results.", "values": {"filled_shells": {"Au 5d": {"electrons_per_atom": 8.9, "centre_eV": -4.77, "lower_mark_eV": -7.8, "upper_mark_eV": -2.5}, "O 2p": {"electrons_per_atom": 4.9, "centre_eV": -5.1, "lower_mark_eV": -8.2, "upper_mark_eV": -2.1}}, "states_at_the_fermi_level_per_eV_per_atom": 0.37, "mean_states_per_eV_per_atom_in_ranges_from_the_fermi_level": {"−1.5 to 0 eV": 0.1, "−0.3 to 0 eV": 0.33, "0 to 0.3 eV": 0.43, "0 to 1.5 eV": 0.42}, "shares_at_the_fermi_level_percent": {"Au 5d": 47, "O 2p": 44, "the rest": 9}, "states_at_the_fermi_level_per_eV_per_atom_of_its_element": {"Au 5d": 0.4, "O 2p": 0.28}}, "structure": {"cell": {"a": 3.938, "b": 9.097, "c": 5.691, "beta": 106.13}, "sites": [["Au", "2a", 0, 0, 0], ["Au", "4e", 0.283, 0.1374, 0.5524], ["O", "4e", 0.0629, 0.19, 0.8318], ["O", "4e", 0.4485, 0.0456, 0.2704]], "relaxed_in": "r²SCAN", "starting_structure": "a guess, made by putting other elements into another crystal's structure, and relaxing or resizing it with learned potentials"}, "ground_state": {"method": "r²SCAN", "program": "our DFT code", "energy_above_hull_meV_per_atom": 50, "magnetic_order": "ferromagnetic", "kind_of_order_is_decided_in_this_method": false}, "notes_on_the_results": {"notes": ["Within 1.5 eV of the Fermi level the density of states, per eV and atom and averaged over about 0.1 eV, is highest (0.59) at +1.35 eV. Unaveraged, it is under 0.002, as in a gap or a very light band, from about −1.33 to −0.88 eV.", "The remaining notes are on the crystal's structure and ground state.", "The magnetic order is undecided, since the lowest states are too close to rank with confidence."]}, "run_times": {"this_property": ["Our DFT code, r²SCAN single point with density of states (14 atoms, 252 k-points, 1,632-point k-mesh for the density of states, spin-polarised): 1.7 min on 16 vCPUs (AMD EPYC)."]}}